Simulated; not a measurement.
{"material": "R-3 Mo₃Te₄(01-12) on P-3m1 La₂O₃(0001)", "family": "metals on semiconductors and insulators", "design": {"substrate": "La2O3", "film": "Mo3Te4", "fit": 1}, "method": "One abrupt interface between two stoichiometric slabs in vacuum, at 0 K, with the film strained to the substrate. Indices are on the axes of each space group's standard setting. Each crystal was relaxed beforehand in r²SCAN+rVV10 in VASP. The learned potential PET-MAD ranked its faces and endings, and with D3 chose the arrangement, and but for magnetic metals and some other magnets set the film's thinning and inner displacements and each slab's far face, which DFT holds as they are. r²SCAN+rVV10 in our DFT code (PAW, 480 eV, dipole correction) relaxed up to 6 Å on each side of the interface, and the same atoms of each slab alone, for up to three pairs of endings. The values are those of the pair with the highest work of separation less the cost of its two cuts, which is the potential's less what the bare slabs gain in DFT. Band edges are those of the unstrained bulk crystals in HSE06, plus any spin–orbit shift from r²SCAN in VASP, lined up by the atoms' potentials in each slab's middle, and followed to the interface along any field there.", "check_against_measurements": {"summary": "The barriers were compared with published measurements on 249 pairs, whatever face was measured and with a pair's two barriers related by its measured gap, and were 0.45 eV off for electrons and 0.53 for holes (root mean square), with the largest misses on wide gaps. Their differences between two substrates under one metal beat predicting none, though for electrons only narrowly without the gaps of over 5 eV, but those between two metals on one substrate didn't: they were 0.44 eV off against 0.38, though 70% of those measured at 0.2 eV or more had the right sign. The works were compared with those of 62 pairs, mostly from liquid drops on ceramics or glass and then raised by 28% (the median by which the solid metals' calculated surface energies exceed their liquids' measured surface tensions), and were 0.76 J/m² too high on average, most of all on nitrides, SiC and diamond, and their differences were worse than predicting none (1.04 against 0.54 J/m²). The dipole is unchecked. Where two metals' barriers were calculated to differ by 0.65 eV or more, the measured difference was typically a third of that, so a ranking of metals is the calculation's, and may not hold in real contacts. The 25 electron barriers that were calculated at 0.6 eV or less, with 1.5 eV or more for holes, were 0.5 eV too low on average. About a fifth of the library was added after this comparison: most of its magnets, ordered alloys and semimetals, every crystal of over 24 atoms, and those with Pr, Nd or a noble gas. Eleven electron barriers with those metals, seven of them Cr's, were then 0.77 eV off, or 0.43 without Cr on BN, which was 2.2 eV too low. Three more were stopped unfinished.", "properties": {"electron barrier": {"bar": "missed, with an error in a change of substrate of 0.63 eV, against a bar of 0.40 and 1.31 for predicting no change", "least_change_taken_as_resolved": "0.65 eV"}, "hole barrier": {"bar": "missed, with an error in a change of substrate of 0.80 eV, against a bar of 0.40 and 1.71 for predicting no change", "least_change_taken_as_resolved": "0.8 eV"}}, "failed": {"a barrier's change between two metals on one substrate": "an error of 0.44 eV, against a bar of 0.40 and 0.38 for predicting no change", "work of separation": "an error in a change of 1.04 J/m², against a bar of 0.45 and 0.54 for predicting no change"}}, "known_limit": "Against measurements of liquid metals on crystals with a gap, this method's works of separation did worse than predicting no change. They are those of ideal, clean faces, and can be many times the measured ones, above all on diamond, SiC and nitrides.", "warnings": ["Nothing tests how far the two crystals would react in time, or whether this interface could be grown. Other faces, endings or oxygen contents can give very different values."], "caution": "Some of these results are doubtful; see the notes after them.", "substrate": {"formula": "La2O3", "space_group": "P-3m1", "lattice_lengths_A": [3.924, 3.924, 6.077], "face": "(0001)", "cells_in_the_ending": 1, "outer_planes_before_relaxing": "O, La at 0.7 Å, O at 2.1 Å", "on_the_relaxed_bare_face": "each element's outermost atom lies at a depth of 0.0 Å for O and 0.6 Å for La", "hse06_gap_eV": 5.27, "r2scan_rvv10_gap_without_spin_orbit_coupling_eV": 4.18, "spin_orbit_coupling_included": true, "bare_ionisation_energy_eV": 6.37, "bare_electron_affinity_eV": 1.09}, "film": {"formula": "Mo3Te4", "space_group": "R-3", "lattice_lengths_A": [10.278, 10.278, 11.773], "face": "(01-12)", "cells_in_the_ending": 1, "outer_planes_before_relaxing": "Te, Te at 0.4 Å, Mo at 1.2 Å, Mo at 1.8 Å (the cut goes through a plane of Te₂, and leaves it partly filled, with Te)", "on_the_relaxed_bare_face": "each element's outermost atom lies at a depth of 0.0 Å for Te and 1.2 Å for Mo", "note": "The lattice lengths are the unstrained crystal's, and the bare levels the strained film's.", "bare_work_function_eV": 5.17}, "fit": "2 cells of Mo₃Te₄(01-12) on 10 of La₂O₃(0001), with [01-1-1] along [1-100], in 133.4 Å² and 234 atoms; the film is strained by −4.5% and −4.5% in the plane and +4.4% along its normal", "values": {"electron_barrier_eV": 3.2, "hole_barrier_eV": 2.08, "work_of_separation_J_per_m2": 0.43, "shortest_distance_across_A": 1.96, "interface_dipole_eV": 0.88}, "standard_errors": {}, "definitions": {"electron_barrier_eV": "The substrate's conduction edge less the Fermi level.", "hole_barrier_eV": "The Fermi level less the substrate's valence edge.", "work_of_separation_J_per_m2": "The energy to part the interface into two relaxed slabs, with the film still strained.", "shortest_distance_across_A": "The shortest distance between an atom of the substrate and one of the film.", "interface_dipole_eV": "How far joining raises the film's levels against the substrate's, from where a common vacuum level puts them."}, "search": ["the learned potential PET-MAD, with D3's dispersion, relaxed 32 placings, and has a work of separation of 0.67 J/m² for this one", "La₂O₃ ends, before relaxing and in one cell of its face, in O, La at 0.7 Å, O at 2.1 Å", "Mo₃Te₄ ends, before relaxing and in one cell of its face, in Te, Te at 0.4 Å, Mo at 1.2 Å, Mo at 1.8 Å (the cut goes through a plane of Te₂, and leaves it partly filled, with Te)"], "other_endings": [], "bonding": "shortest distance across 1.96 Å (Mo–O, the film's atom first); contacts within 1.17 times their covalent radii and 0.7 Å of both atoms' shortest: Mo–O 1.5 per nm² at 1.96–2.16 Å, Te–La 6.7 per nm² at 3.17–4.02 Å", "structure": {"cell_A": [[0.0, 6.797, 0.0], [-19.621, 0.0, 0.0], [0.0, 0.0, 48.0]], "symbols": "O La O La O O La O La O O La O La O O La O La O O La O La O O La O La O O La O La O O La O La O O La O La O O La O La O O La O La O O La O La O O La O La O O La O La O O La O La O O La O La O O La O La O O La O La O O La O La O O La O La O O La O La O O La O La O O La O La O O La O La O O La O La O O La O La O O La O La O O La O La O O La O La O O La O La O Te Te Mo Mo Te Te Mo Mo Te Te Mo Mo Te Te Te Te Mo Mo Te Te Mo Mo Te Te Mo Mo Te Te Te Te Mo Mo Te Te Mo Mo Te Te Mo Mo Te Te Te Te Mo Mo Te Te Mo Mo Te Te Mo Mo Te Te Te Te Mo Mo Te Te Mo Mo Te Te Mo Mo Te Te Te Te Mo Mo Te Te Mo Mo Te Te Mo Mo Te Te", "substrate_atoms": 150, "positions_from_the_learned_potential_A": [[-15.7, 2.26, 6.99], [-13.74, 1.13, 7.61], [-15.69, 0.01, 9.15], [-15.7, 2.26, 10.64], [-13.73, 1.13, 11.32], [-15.7, 2.27, 13.08], [-13.73, 1.13, 13.74], [-15.7, 6.8, 15.23], [-15.7, 2.27, 16.72], [-13.73, 1.13, 17.38], [-15.79, 2.29, 19.09], [-13.85, 1.15, 19.82], [-15.66, 0.02, 21.35], [-15.86, 2.34, 22.96], [-14.12, 1.01, 23.94], [-17.66, 5.66, 6.99], [-15.7, 4.53, 7.61], [-17.66, 3.4, 9.15], [-17.66, 5.66, 10.64], [-15.69, 4.53, 11.32], [-17.66, 5.66, 13.08], [-15.7, 4.53, 13.74], [-17.66, 3.4, 15.23], [-17.66, 5.66, 16.72], [-15.7, 4.53, 17.38], [-17.55, 5.65, 19.08], [-15.71, 4.48, 19.85], [-17.77, 3.29, 21.37], [-17.74, 5.74, 23.0], [-15.79, 4.59, 23.42], [-11.77, 2.26, 6.99], [-9.81, 1.13, 7.61], [-11.77, 0.01, 9.15], [-11.78, 2.26, 10.64], [-9.81, 1.13, 11.32], [-11.77, 2.27, 13.08], [-9.81, 1.13, 13.74], [-11.77, 0.0, 15.23], [-11.77, 2.27, 16.72], [-9.81, 1.13, 17.38], [-11.73, 2.33, 19.28], [-9.81, 1.23, 19.95], [-12.36, 0.3, 21.45], [-12.0, 2.13, 22.8], [-9.85, 1.11, 22.64], [-13.74, 5.66, 6.99], [-11.78, 4.53, 7.61], [-13.73, 3.4, 9.15], [-13.74, 5.66, 10.64], [-11.77, 4.53, 11.32], [-13.73, 5.66, 13.08], [-11.77, 4.53, 13.74], [-13.73, 3.4, 15.23], [-13.73, 5.66, 16.72], [-11.77, 4.53, 17.38], [-13.75, 5.58, 19.2], [-11.79, 4.58, 19.93], [-14.06, 3.07, 21.42], [-13.87, 5.73, 22.8], [-11.76, 4.46, 22.42], [-7.85, 2.26, 6.99], [-5.89, 1.13, 7.61], [-7.85, 0.01, 9.15], [-7.85, 2.26, 10.64], [-5.88, 1.13, 11.32], [-7.85, 2.27, 13.08], [-5.89, 1.13, 13.74], [-7.85, 6.8, 15.23], [-7.85, 2.27, 16.72], [-5.89, 1.13, 17.38], [-7.93, 2.22, 19.1], [-5.96, 1.08, 19.84], [-7.56, 6.49, 21.51], [-7.83, 2.38, 23.05], [-5.7, 1.18, 24.13], [-9.81, 5.66, 6.99], [-7.85, 4.53, 7.61], [-9.81, 3.4, 9.15], [-9.81, 5.66, 10.64], [-7.85, 4.53, 11.32], [-9.81, 5.66, 13.08], [-7.85, 4.53, 13.74], [-9.81, 3.4, 15.23], [-9.81, 5.66, 16.72], [-7.85, 4.53, 17.38], [-9.85, 5.75, 19.33], [-7.81, 4.49, 19.85], [-9.3, 3.56, 21.39], [-9.63, 5.55, 22.79], [-7.83, 4.57, 23.76], [-3.93, 2.26, 6.99], [-1.96, 1.13, 7.61], [-3.92, 0.01, 9.15], [-3.93, 2.26, 10.64], [-1.96, 1.13, 11.32], [-3.92, 2.27, 13.08], [-1.96, 1.13, 13.74], [-3.92, 6.8, 15.23], [-3.92, 2.27, 16.72], [-1.96, 1.13, 17.38], [-3.9, 2.32, 19.29], [-1.91, 1.22, 19.88], [-4.5, 0.23, 21.45], [-4.05, 2.14, 22.67], [-1.93, 1.06, 22.38], [-5.89, 5.66, 6.99], [-3.93, 4.53, 7.61], [-5.88, 3.4, 9.15], [-5.89, 5.66, 10.64], [-3.92, 4.53, 11.32], [-5.89, 5.66, 13.08], [-3.92, 4.53, 13.74], [-5.89, 3.4, 15.23], [-5.89, 5.66, 16.72], [-3.92, 4.53, 17.38], [-5.85, 5.6, 19.11], [-3.91, 4.59, 19.87], [-6.23, 2.93, 21.5], [-5.87, 5.78, 23.04], [-3.97, 4.49, 22.3], [-0.0, 2.26, 6.99], [-17.66, 1.13, 7.61], [-19.62, 0.01, 9.15], [-0.0, 2.26, 10.64], [-17.66, 1.13, 11.32], [-0.0, 2.27, 13.08], [-17.66, 1.13, 13.74], [0.0, 0.0, 15.23], [-0.0, 2.27, 16.72], [-17.66, 1.13, 17.38], [-19.59, 2.19, 19.12], [-17.66, 1.07, 19.85], [-19.31, 6.48, 21.3], [-19.61, 2.37, 22.9], [-17.78, 1.15, 23.56], [-1.96, 5.66, 6.99], [-0.0, 4.53, 7.61], [-1.96, 3.4, 9.15], [-1.96, 5.66, 10.64], [-19.62, 4.53, 11.32], [-1.96, 5.66, 13.08], [-0.0, 4.53, 13.74], [-1.96, 3.4, 15.23], [-1.96, 5.66, 16.72], [-0.0, 4.53, 17.38], [-1.99, 5.75, 19.27], [-19.52, 4.52, 19.8], [-1.48, 3.57, 21.28], [-1.79, 5.52, 22.65], [-0.01, 4.53, 23.7], [-3.91, 0.72, 41.01], [-5.31, 4.32, 40.63], [-3.08, 2.97, 39.78], [-5.39, 2.04, 39.14], [-0.72, 1.85, 38.92], [-1.88, 5.22, 38.78], [-3.24, 0.83, 38.3], [-4.47, 4.3, 37.97], [-5.83, 6.68, 37.57], [-7.12, 3.35, 37.43], [-2.35, 3.04, 37.06], [-4.8, 2.16, 36.44], [-8.8, 0.37, 35.9], [-0.29, 4.08, 35.51], [-2.59, 0.68, 35.65], [-3.89, 4.42, 35.27], [-7.89, 2.63, 34.75], [-0.51, 1.72, 34.08], [-5.57, 1.45, 33.77], [-6.88, 4.88, 33.67], [-8.15, 0.49, 33.21], [-19.23, 3.97, 32.89], [-0.88, 6.38, 32.43], [-2.19, 3.01, 32.33], [-7.24, 2.75, 32.02], [-19.49, 1.84, 31.35], [-3.94, 0.11, 30.75], [-5.24, 3.82, 30.45], [-7.41, 0.39, 30.62], [-8.76, 4.09, 30.21], [-3.06, 2.38, 29.63], [-5.51, 1.48, 28.92], [-0.7, 1.17, 28.67], [-2.02, 4.68, 28.6], [-3.39, 0.26, 28.06], [-4.64, 3.71, 27.8], [-5.97, 6.16, 27.22], [-7.17, 2.72, 27.08], [-2.43, 2.53, 27.04], [-4.84, 1.59, 26.13], [-2.41, 0.34, 25.47], [-3.8, 4.02, 25.26], [-13.72, 0.72, 41.01], [-15.12, 4.32, 40.63], [-12.89, 2.97, 39.78], [-15.2, 2.04, 39.14], [-10.53, 1.85, 38.92], [-11.69, 5.22, 38.78], [-13.05, 0.83, 38.3], [-14.28, 4.3, 37.97], [-15.64, 6.68, 37.57], [-16.94, 3.35, 37.43], [-12.16, 3.04, 37.06], [-14.61, 2.16, 36.44], [-18.61, 0.37, 35.9], [-10.1, 4.08, 35.51], [-12.4, 0.68, 35.65], [-13.7, 4.42, 35.27], [-17.7, 2.63, 34.75], [-10.32, 1.72, 34.08], [-15.38, 1.45, 33.77], [-16.69, 4.88, 33.67], [-17.96, 0.49, 33.21], [-9.42, 3.97, 32.89], [-10.69, 6.38, 32.43], [-12.0, 3.01, 32.33], [-17.05, 2.75, 32.02], [-9.68, 1.84, 31.35], [-13.74, 6.66, 30.69], [-15.01, 3.54, 30.26], [-17.25, 0.43, 30.52], [-18.57, 4.1, 30.19], [-12.73, 2.12, 29.63], [-15.11, 1.2, 28.72], [-10.32, 0.87, 28.83], [-11.66, 4.4, 28.69], [-12.9, 6.78, 28.05], [-14.16, 3.44, 27.69], [-15.4, 5.92, 26.95], [-16.49, 2.42, 26.63], [-11.81, 2.27, 27.09], [-13.99, 1.32, 25.99], [-11.45, 0.01, 25.59], [-13.03, 3.84, 25.3]], "relaxed_positions_A": [[-15.7, 2.26, 6.99], [-13.74, 1.13, 7.61], [-15.69, 0.01, 9.15], [-15.7, 2.26, 10.64], [-13.73, 1.13, 11.32], [-15.7, 2.27, 13.08], [-13.73, 1.13, 13.74], [-15.7, 6.8, 15.23], [-15.7, 2.27, 16.72], [-13.73, 1.13, 17.38], [-15.73, 2.28, 19.12], [-13.76, 1.18, 19.84], [-15.56, 0.12, 21.39], [-15.79, 2.31, 22.88], [-14.33, 0.85, 24.12], [-17.66, 5.66, 6.99], [-15.7, 4.53, 7.61], [-17.66, 3.4, 9.15], [-17.66, 5.66, 10.64], [-15.69, 4.53, 11.32], [-17.66, 5.66, 13.08], [-15.7, 4.53, 13.74], [-17.66, 3.4, 15.23], [-17.66, 5.66, 16.72], [-15.7, 4.53, 17.38], [-17.56, 5.66, 19.12], [-15.7, 4.49, 19.84], [-17.71, 3.35, 21.34], [-17.71, 5.73, 22.92], [-15.75, 4.58, 23.32], [-11.77, 2.26, 6.99], [-9.81, 1.13, 7.61], [-11.77, 0.01, 9.15], [-11.78, 2.26, 10.64], [-9.81, 1.13, 11.32], [-11.77, 2.27, 13.08], [-9.81, 1.13, 13.74], [-11.77, 0.0, 15.23], [-11.77, 2.27, 16.72], [-9.81, 1.13, 17.38], [-11.75, 2.33, 19.16], [-9.83, 1.18, 19.82], [-11.93, 0.43, 21.43], [-11.59, 2.29, 22.78], [-9.74, 1.16, 23.57], [-13.74, 5.66, 6.99], [-11.78, 4.53, 7.61], [-13.73, 3.4, 9.15], [-13.74, 5.66, 10.64], [-11.77, 4.53, 11.32], [-13.73, 5.66, 13.08], [-11.77, 4.53, 13.74], [-13.73, 3.4, 15.23], [-13.73, 5.66, 16.72], [-11.77, 4.53, 17.38], [-13.71, 5.63, 19.26], [-11.79, 4.52, 19.92], [-13.91, 3.21, 21.36], [-13.83, 5.68, 22.77], [-11.7, 4.62, 22.59], [-7.85, 2.26, 6.99], [-5.89, 1.13, 7.61], [-7.85, 0.01, 9.15], [-7.85, 2.26, 10.64], [-5.88, 1.13, 11.32], [-7.85, 2.27, 13.08], [-5.89, 1.13, 13.74], [-7.85, 6.8, 15.23], [-7.85, 2.27, 16.72], [-5.89, 1.13, 17.38], [-7.92, 2.25, 19.08], [-5.98, 1.09, 19.82], [-7.72, 6.77, 21.58], [-7.78, 2.32, 23.09], [-5.69, 1.2, 24.14], [-9.81, 5.66, 6.99], [-7.85, 4.53, 7.61], [-9.81, 3.4, 9.15], [-9.81, 5.66, 10.64], [-7.85, 4.53, 11.32], [-9.81, 5.66, 13.08], [-7.85, 4.53, 13.74], [-9.81, 3.4, 15.23], [-9.81, 5.66, 16.72], [-7.85, 4.53, 17.38], [-9.82, 5.65, 19.37], [-7.84, 4.41, 19.89], [-9.62, 3.14, 21.4], [-9.66, 5.76, 22.83], [-7.86, 4.59, 23.6], [-3.93, 2.26, 6.99], [-1.96, 1.13, 7.61], [-3.92, 0.01, 9.15], [-3.93, 2.26, 10.64], [-1.96, 1.13, 11.32], [-3.92, 2.27, 13.08], [-1.96, 1.13, 13.74], [-3.92, 6.8, 15.23], [-3.92, 2.27, 16.72], [-1.96, 1.13, 17.38], [-3.92, 2.31, 19.29], [-1.9, 1.23, 19.86], [-4.49, 0.21, 21.44], [-4.01, 2.17, 22.62], [-1.94, 1.09, 22.51], [-5.89, 5.66, 6.99], [-3.93, 4.53, 7.61], [-5.88, 3.4, 9.15], [-5.89, 5.66, 10.64], [-3.92, 4.53, 11.32], [-5.89, 5.66, 13.08], [-3.92, 4.53, 13.74], [-5.89, 3.4, 15.23], [-5.89, 5.66, 16.72], [-3.92, 4.53, 17.38], [-5.92, 5.58, 19.18], [-3.94, 4.57, 19.88], [-6.22, 3.05, 21.41], [-5.88, 5.78, 23.02], [-4.0, 4.53, 22.43], [-0.0, 2.26, 6.99], [-17.66, 1.13, 7.61], [-19.62, 0.01, 9.15], [-0.0, 2.26, 10.64], [-17.66, 1.13, 11.32], [0.0, 2.27, 13.08], [-17.66, 1.13, 13.74], [0.0, 0.0, 15.23], [0.0, 2.27, 16.72], [-17.66, 1.13, 17.38], [-19.58, 2.23, 19.13], [-17.64, 1.1, 19.82], [-19.36, 6.6, 21.26], [-19.59, 2.35, 22.79], [-17.73, 1.17, 23.46], [-1.96, 5.66, 6.99], [-0.0, 4.53, 7.61], [-1.96, 3.4, 9.15], [-1.96, 5.66, 10.64], [-19.62, 4.53, 11.32], [-1.96, 5.66, 13.08], [0.0, 4.53, 13.74], [-1.96, 3.4, 15.23], [-1.96, 5.66, 16.72], [0.0, 4.53, 17.38], [-2.01, 5.75, 19.28], [-19.56, 4.54, 19.79], [-1.63, 3.53, 21.2], [-1.83, 5.56, 22.6], [0.0, 4.55, 23.54], [-4.02, 0.44, 41.13], [-5.42, 4.03, 40.75], [-3.19, 2.69, 39.9], [-5.5, 1.76, 39.26], [-0.83, 1.57, 39.04], [-1.99, 4.93, 38.9], [-3.35, 0.54, 38.41], [-4.58, 4.02, 38.09], [-5.94, 6.4, 37.69], [-7.23, 3.06, 37.55], [-2.45, 2.76, 37.18], [-4.91, 1.87, 36.56], [-8.91, 0.09, 36.02], [-0.4, 3.8, 35.63], [-2.7, 0.4, 35.77], [-3.99, 4.13, 35.39], [-8.0, 2.35, 34.87], [-0.62, 1.44, 34.2], [-5.68, 1.17, 33.89], [-6.99, 4.6, 33.79], [-8.26, 0.21, 33.33], [-19.34, 3.69, 33.0], [-0.99, 6.09, 32.54], [-2.3, 2.73, 32.45], [-7.35, 2.47, 32.14], [-19.6, 1.55, 31.47], [-4.1, -0.19, 30.8], [-5.41, 3.56, 30.42], [-7.49, 0.12, 30.71], [-8.88, 3.83, 30.33], [-3.2, 2.1, 29.73], [-5.61, 1.23, 28.93], [-0.83, 0.84, 28.86], [-2.05, 4.36, 28.7], [-3.48, -0.06, 28.15], [-4.62, 3.48, 27.82], [-5.99, 5.88, 27.19], [-7.17, 2.51, 27.08], [-2.42, 2.17, 27.19], [-4.87, 1.4, 26.13], [-2.55, 0.01, 25.56], [-3.52, 3.7, 25.35], [-13.83, 0.44, 41.13], [-15.23, 4.03, 40.75], [-13.0, 2.69, 39.9], [-15.31, 1.76, 39.26], [-10.64, 1.57, 39.04], [-11.8, 4.93, 38.9], [-13.16, 0.54, 38.41], [-14.39, 4.02, 38.09], [-15.75, 6.4, 37.69], [-17.04, 3.06, 37.55], [-12.26, 2.76, 37.18], [-14.72, 1.87, 36.56], [-18.72, 0.09, 36.02], [-10.21, 3.8, 35.63], [-12.51, 0.4, 35.77], [-13.8, 4.13, 35.39], [-17.81, 2.35, 34.87], [-10.43, 1.44, 34.2], [-15.49, 1.17, 33.89], [-16.8, 4.6, 33.79], [-18.07, 0.21, 33.33], [-9.53, 3.69, 33.0], [-10.8, 6.09, 32.54], [-12.11, 2.73, 32.45], [-17.16, 2.47, 32.14], [-9.79, 1.55, 31.47], [-13.85, 6.43, 30.83], [-15.13, 3.36, 30.37], [-17.33, 0.12, 30.68], [-18.67, 3.82, 30.32], [-12.86, 1.9, 29.74], [-15.28, 1.01, 28.91], [-10.48, 0.67, 28.91], [-11.72, 4.14, 28.7], [-13.08, 6.54, 28.21], [-14.23, 3.22, 27.8], [-15.6, 5.66, 27.18], [-16.62, 2.19, 26.81], [-11.97, 1.97, 27.12], [-14.22, 1.03, 26.07], [-11.85, -0.4, 25.73], [-13.22, 3.55, 25.36]], "largest_force_eV_per_A": 0.077}, "notes_on_the_results": {"warnings": ["In the joined cell, through much of the slab of Mo₃Te₄, some distances between neighbours have changed by about 0.3 Å beyond any strain, so it may no longer have the structure that is named."]}, "run_times": ["structure search with the learned potential PET-MAD and D3 (234 atoms): 320 s on 16 vCPUs (Intel Xeon).", "r²SCAN+rVV10 potentials and edges of a bulk crystal in our DFT code (5 atoms): 6 s on 16 vCPUs (AMD EPYC).", "HSE06 band edges of a bulk crystal in our DFT code (5 atoms): 7 s on 16 vCPUs (AMD EPYC).", "r²SCAN+rVV10 relaxation of a slab in our DFT code (234 atoms): 3,405 s on 60 vCPUs (Intel Xeon).", "r²SCAN+rVV10 single point of a slab in our DFT code (234 atoms): 716 s on 60 vCPUs (Intel Xeon).", "r²SCAN+rVV10 relaxation of a slab in our DFT code, 2 runs (84 to 150 atoms): 110 to 276 s each on 16 vCPUs (AMD EPYC).", "r²SCAN+rVV10 single point of a slab in our DFT code, 2 runs (84 to 150 atoms): 66 to 86 s each on 16 vCPUs (AMD EPYC, Intel Xeon)."]}